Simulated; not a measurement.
{"material": "Fm-3m LaP(100) on Pm-3m CsBr(100)", "family": "junctions of semiconductors and insulators", "design": {"substrate": "CsBr", "film": "LaP", "fit": 1}, "method": "One abrupt interface between two stoichiometric slabs in vacuum, at 0 K, with the film strained to the substrate. Indices are on the axes of each space group's standard setting. Each crystal was relaxed beforehand in r²SCAN+rVV10 in VASP. The learned potential PET-MAD ranked its faces and endings, and with D3 chose the arrangement, and but for magnetic metals and some other magnets set the film's thinning and inner displacements and each slab's far face, which DFT holds as they are. r²SCAN+rVV10 in our DFT code (PAW, 480 eV, dipole correction) relaxed up to 6 Å on each side of the interface, and the same atoms of each slab alone, for up to three pairs of endings. The values are those of the pair with the highest work of separation less the cost of its two cuts, which is the potential's less what the bare slabs gain in DFT. Band edges are those of the unstrained bulk crystals in HSE06, plus any spin–orbit shift from r²SCAN in VASP, lined up by the atoms' potentials in each slab's middle, and followed to the interface along any field there.", "check_against_measurements": {"summary": "The valence offsets were compared with published measurements on 103 pairs, whatever face was measured, and the conduction offsets on 40, many of them derived from measured gaps. They were 0.91 and 0.93 eV off (root mean square). Half of the valence offsets were within 0.38 eV, but 19 missed by over 1 eV, and the worst by 3.9 eV. Sorted afterwards, those with a face that is said to be made neutral by a partly filled plane, or with a warning of a field, did no better than predicting no change, and those with a gap of over 6 eV were about 1.2 eV off. The work and the dipole are unchecked. About a fifth of the library was added after this comparison: most of its magnets, ordered alloys and semimetals, every crystal of over 24 atoms, and those with Pr, Nd or a noble gas.", "properties": {"valence offset": {"bar": "missed, with a mean error in a change of 0.92 eV, against a bar of 0.35 and 1.76 for predicting no change", "least_change_taken_as_resolved": "0.95 eV"}, "conduction offset": {"bar": "missed, with a mean error in a change of 0.70 eV, against a bar of 0.35 and 1.42 for predicting no change", "least_change_taken_as_resolved": "0.95 eV"}}}, "known_limit": "Our DFT code often warns that a k-mesh, which is shifted off Γ, lacks the crystal's symmetry. For 107 bulk crystals with that warning, the HSE06 gaps were within 0.1 eV of VASP's. Its effect on the slabs is untested.", "warnings": ["Nothing tests how far the two crystals would react in time, or whether this interface could be grown. Other faces, endings or oxygen contents can give very different values."], "caution": "Some of these results are doubtful; see the notes after them.", "substrate": {"formula": "CsBr", "space_group": "Pm-3m", "lattice_lengths_A": [4.271, 4.271, 4.271], "face": "(100)", "cells_in_the_ending": 2, "outer_planes_before_relaxing": "Br, Cs₂ at 2.1 Å", "on_the_relaxed_bare_face": "each element's outermost atom lies at a depth of 0.0 Å for Br and 1.8 Å for Cs", "hse06_gap_eV": 5.57, "r2scan_rvv10_gap_without_spin_orbit_coupling_eV": 5.26, "spin_orbit_coupling_included": true, "bare_ionisation_energy_eV": 7.85, "bare_electron_affinity_eV": 2.29}, "film": {"formula": "LaP", "space_group": "Fm-3m", "lattice_lengths_A": [6.05, 6.05, 6.05], "face": "(100)", "cells_in_the_ending": 1, "outer_planes_before_relaxing": "LaP, LaP at 3.0 Å", "on_the_relaxed_bare_face": "each element's outermost atom lies at a depth of 0.0 Å for P and 0.0 Å for La", "note": "The lattice lengths are the unstrained crystal's, and the bare levels the strained film's.", "hse06_gap_eV": 0.07, "r2scan_rvv10_gap_without_spin_orbit_coupling_eV": 0.05, "spin_orbit_coupling_included": true, "bare_ionisation_energy_eV": 3.98, "bare_electron_affinity_eV": 3.91}, "fit": "2 cells of LaP(100) on 2 of CsBr(100), with [010] along [011], in 36.5 Å² and 52 atoms; the film is strained by −0.2% and −0.2% in the plane and +0.4% along its normal", "values": {"valence_offset_eV": 3.73, "conduction_offset_eV": -1.76, "work_of_separation_J_per_m2": 0.38, "shortest_distance_across_A": 3.06, "interface_dipole_eV": -0.14, "alignment": "straddling (type I), with the lower conduction edge in LaP and the higher valence edge in LaP"}, "standard_errors": {}, "definitions": {"valence_offset_eV": "The film's valence edge less the substrate's.", "conduction_offset_eV": "The film's conduction edge less the substrate's.", "work_of_separation_J_per_m2": "The energy to part the interface into two relaxed slabs, with the film still strained.", "shortest_distance_across_A": "The shortest distance between an atom of the substrate and one of the film.", "interface_dipole_eV": "How far joining raises the film's levels against the substrate's, from where a common vacuum level puts them."}, "search": ["the learned potential PET-MAD, with D3's dispersion, relaxed 32 placings of 2 pairs of endings, and has a work of separation of 0.39 J/m² for this one", "CsBr(100) is made neutral by a partly filled outer plane, and ends, before relaxing and in 2 cells of its face, in Br, Cs₂ at 2.1 Å", "LaP ends, before relaxing and in one cell of its face, in LaP, LaP at 3.0 Å"], "other_endings": ["in the same DFT with CsBr ending in Cs, Br₂ at 2.1 Å, which ranks 0.16 J/m² behind: valence offset +0.68 eV, conduction offset −4.81 eV, dipole +0.35 eV and work of separation 0.17 J/m², with a bare ionisation energy of 4.31 eV for CsBr and P–Cs nearest across (its joined cell's furthest atom, of Cs, moved 0.51 Å)"], "bonding": "shortest distance across 3.06 Å (La–Br, the film's atom first); contacts within 1.17 times their covalent radii and 0.7 Å of both atoms' shortest: La–Br 2.7 per nm² at 3.06 Å", "structure": {"cell_A": [[4.271, 4.271, 0.0], [-4.271, 4.271, 0.0], [0.0, 0.0, 60.48]], "symbols": "Br Cs Cs Br Br Cs Cs Br Br Cs Cs Br Br Cs Cs Br Br Cs Cs Br La P La P La P La P La P La P La P La P La P La P La P La P La P La P La P La P", "substrate_atoms": 20, "positions_from_the_learned_potential_A": [[2.13, 2.14, 7.92], [4.27, 4.27, 9.73], [0.0, 4.28, 9.73], [2.13, 2.14, 11.98], [-2.13, 2.14, 11.77], [0.0, 0.0, 14.0], [0.0, 4.27, 14.0], [2.14, 2.14, 16.14], [-2.14, 2.14, 16.14], [0.0, 0.0, 18.27], [0.0, 4.27, 18.27], [2.14, 2.14, 20.41], [-2.14, 2.14, 20.41], [0.0, 0.0, 22.55], [0.0, 4.27, 22.55], [2.1, 2.14, 24.88], [2.11, 6.4, 24.63], [4.24, 4.27, 26.83], [-0.05, 4.26, 26.83], [2.08, 6.39, 28.46], [4.25, 4.27, 52.51], [2.11, 6.4, 52.56], [2.11, 6.4, 49.56], [4.24, 4.26, 49.59], [4.24, 4.26, 46.58], [2.11, 6.39, 46.58], [2.11, 6.39, 43.55], [4.24, 4.26, 43.55], [4.24, 4.26, 40.51], [2.11, 6.39, 40.51], [2.11, 6.39, 37.47], [4.24, 4.26, 37.47], [4.25, 4.26, 34.48], [2.1, 6.4, 34.48], [2.12, 6.4, 31.48], [4.24, 4.27, 31.5], [-0.03, 4.27, 52.51], [2.11, 2.13, 52.56], [2.11, 2.13, 49.56], [-0.03, 4.26, 49.59], [-0.03, 4.26, 46.58], [2.11, 2.12, 46.58], [2.11, 2.12, 43.55], [-0.03, 4.26, 43.55], [-0.03, 4.26, 40.51], [2.11, 2.12, 40.51], [2.11, 2.12, 37.47], [-0.03, 4.26, 37.47], [-0.03, 4.26, 34.47], [2.1, 2.13, 34.48], [2.11, 2.13, 31.61], [-0.03, 4.26, 31.5]], "relaxed_positions_A": [[2.13, 2.14, 7.92], [4.27, 4.27, 9.73], [0.0, 4.28, 9.73], [2.13, 2.14, 11.98], [-2.13, 2.14, 11.77], [0.0, 0.0, 14.0], [0.0, 4.27, 14.0], [2.14, 2.14, 16.14], [-2.14, 2.14, 16.14], [0.0, 0.0, 18.27], [0.0, 4.27, 18.27], [2.14, 2.14, 20.41], [-2.14, 2.14, 20.41], [0.0, 0.0, 22.55], [0.0, 4.27, 22.55], [2.12, 2.14, 24.82], [2.12, 6.41, 24.56], [4.25, 4.27, 26.85], [-0.03, 4.26, 26.84], [2.11, 6.4, 28.4], [4.25, 4.28, 52.53], [2.11, 6.41, 52.58], [2.11, 6.41, 49.58], [4.24, 4.27, 49.61], [4.24, 4.27, 46.6], [2.11, 6.4, 46.6], [2.11, 6.4, 43.57], [4.24, 4.27, 43.57], [4.24, 4.27, 40.53], [2.11, 6.4, 40.53], [2.11, 6.4, 37.49], [4.24, 4.27, 37.49], [4.25, 4.27, 34.46], [2.11, 6.4, 34.48], [2.11, 6.4, 31.46], [4.25, 4.27, 31.46], [-0.02, 4.28, 52.53], [2.11, 2.14, 52.58], [2.11, 2.14, 49.58], [-0.03, 4.27, 49.61], [-0.03, 4.27, 46.6], [2.11, 2.13, 46.6], [2.11, 2.13, 43.57], [-0.03, 4.27, 43.57], [-0.03, 4.27, 40.53], [2.11, 2.13, 40.53], [2.11, 2.13, 37.49], [-0.03, 4.27, 37.49], [-0.03, 4.27, 34.46], [2.11, 2.13, 34.46], [2.11, 2.13, 31.55], [-0.03, 4.27, 31.46]], "largest_force_eV_per_A": 0.027}, "notes_on_the_results": {"warnings": ["CsBr's bare levels, and so the dipole, are those of its partly filled plane, and may be far from a real surface's. So may the line-up, where the crystals hardly bond.", "r²SCAN all but closes LaP's gap, so its edges are less sure."]}, "run_times": ["structure search with the learned potential PET-MAD and D3 (52 atoms): 88 s on 16 vCPUs (AMD EPYC).", "r²SCAN+rVV10 potentials and edges of a bulk crystal in our DFT code, 2 runs (2 atoms): 4 to 5 s each on 16 vCPUs (AMD EPYC, Intel Xeon).", "HSE06 band edges of a bulk crystal in our DFT code, 2 runs (2 atoms): 6 s each on 16 vCPUs (AMD EPYC).", "r²SCAN+rVV10 relaxation of a slab in our DFT code, 5 runs (20 to 52 atoms): 28 to 253 s each on 16 vCPUs (AMD EPYC, Intel Xeon).", "r²SCAN+rVV10 single point of a slab in our DFT code, 5 runs (20 to 52 atoms): 13 to 105 s each on 16 vCPUs (AMD EPYC, Intel Xeon)."]}